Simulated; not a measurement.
{"formula": "Sc2CuAl3", "space_group": "Pmm2", "property": "Bader charges", "method": {"name": "r²SCAN, with Bader's analysis of the density", "program": "our DFT code", "known_error": "In our tests on over 100 crystals, our DFT code's and VASP's mean charges of an element differed by 0.01 e in the median, and by about 0.3 e at most, in perchlorates, where our DFT code's match a calculation with all the electrons."}, "notes": ["Sites are numbered by element in the order of the structure's list, and are given only where an element's atoms differ by 0.05 e or more.", "A Bader charge is not an oxidation state: in a salt it's usually smaller, and in an alloy it also counts how the atoms share the space.", "Our own script averages the atoms' charges, and gives any maximum of the density on a bond between two like atoms of a non-metal or metalloid to those atoms.", "Electrons between the atoms, as in an electride, count as an atom's unless the density has a maximum there."], "caution": "The crystal's structure or ground state is in some doubt; see the notes after the results.", "values": {"mean_charges_e": {"Sc": 1.43, "Cu": -1.68, "Al": -0.39}, "charges_of_unlike_sites_e": {"Al1": -0.27, "Al2": 0.21, "Al3": -1.11}, "mean_basin_volumes_Å3": {"Sc": 11.9, "Cu": 23.0, "Al": 19.6}}, "structure": {"cell": {"a": 3.192, "b": 4.373, "c": 7.568}, "sites": [["Sc", "1a", 0, 0, 0], ["Sc", "1b", 0, 0.5, 0.4955], ["Cu", "1c", 0.5, 0, 0.3274], ["Al", "1c", 0.5, 0, 0.6516], ["Al", "1d", 0.5, 0.5, 0.1742], ["Al", "1d", 0.5, 0.5, 0.832]], "relaxed_in": "r²SCAN", "starting_structure": "a guess, made by putting other elements into another crystal's structure, and relaxing or resizing it with learned potentials"}, "ground_state": {"method": "r²SCAN", "program": "our DFT code", "energy_above_hull_meV_per_atom": 51, "magnetic_order": "none"}, "notes_on_the_results": {"notes": ["The remaining notes are on the crystal's structure and ground state.", "The crystal lies 51 meV per atom above another structure of this formula, one from our own calculations in space group R-3m."]}, "run_times": {"this_property": ["Our DFT code, r²SCAN single point with Bader charges (6 atoms, 840 k-points): 23 s on 4 vCPUs (Intel Xeon)."]}}